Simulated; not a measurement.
{"formula": "HfAs2O7", "space_group": "P2_1/c", "property": "Bader charges", "method": {"name": "r²SCAN, with Bader's analysis of the density", "program": "our DFT code", "known_error": "In our tests on over 100 crystals, our DFT code's and VASP's mean charges of an element differed by 0.01 e in the median, and by about 0.3 e at most, in perchlorates, where our DFT code's match a calculation with all the electrons."}, "notes": ["Sites are numbered by element in the order of the structure's list, and are given only where an element's atoms differ by 0.05 e or more.", "A Bader charge is not an oxidation state: in a salt it's usually smaller, and in an alloy it also counts how the atoms share the space.", "Our own script averages the atoms' charges, and gives any maximum of the density on a bond between two like atoms of a non-metal or metalloid to those atoms.", "The values leave out spin–orbit coupling.", "The remaining notes are on the crystal's structure and ground state.", "The gap in r²SCAN is typically 20 to 30% too narrow, by our tests."], "structure": {"cell": {"a": 5.423, "b": 13.27, "c": 10.186, "beta": 121.48}, "sites": [["Hf", "4e", 0.1314, 0.1531, 0.345], ["As", "4e", 0.2828, 0.6865, 0.5653], ["As", "4e", 0.3901, 0.0204, 0.69], ["O", "4e", 0.0191, 0.6768, 0.3828], ["O", "4e", 0.1395, 0.5282, 0.2186], ["O", "4e", 0.1822, 0.7457, 0.1666], ["O", "4e", 0.2676, 0.1197, 0.5729], ["O", "4e", 0.3294, 0.5623, 0.6314], ["O", "4e", 0.4036, 0.2233, 0.9112], ["O", "4e", 0.4621, 0.0665, 0.3649]], "relaxed_in": "r²SCAN", "starting_structure": "a guess, made by putting other elements into another crystal's structure, and relaxing or resizing it with learned potentials"}, "values": {"mean_charges_e": {"Hf": 2.84, "As": 2.92, "O": -1.24}, "charges_of_unlike_sites_e": {"O1": -1.25, "O2": -1.25, "O3": -1.25, "O4": -1.25, "O5": -1.2, "O6": -1.24, "O7": -1.26}, "mean_basin_volumes_Å3": {"Hf": 9.9, "As": 7.7, "O": 17.4}}, "ground_state": {"method": "r²SCAN", "program": "our DFT code", "energy_above_hull_meV_per_atom": 0, "magnetic_order": "none"}, "notes_on_the_results": {"notes": ["The basins leave out 6% of the cell, where the density is under 0.001 electrons per bohr³."]}, "run_times": {"this_property": ["Our DFT code, r²SCAN single point with Bader charges (40 atoms, 60 k-points): 29 s on 16 vCPUs (AMD EPYC)."]}}